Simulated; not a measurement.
{"material": "Pna2₁ ZnSiN₂(010) on C222₁ Y₃TaO₇(010)", "family": "junctions of semiconductors and insulators", "design": {"substrate": "Y3TaO7", "film": "ZnSiN2", "fit": 1}, "method": "One abrupt interface between two stoichiometric slabs in vacuum, at 0 K, with the film strained to the substrate. Indices are on the axes of each space group's standard setting. Each crystal was relaxed beforehand in r²SCAN+rVV10 in VASP. The learned potential PET-MAD ranked its faces and endings, and with D3 chose the arrangement, and but for magnetic metals and some other magnets set the film's thinning and inner displacements and each slab's far face, which DFT holds as they are. r²SCAN+rVV10 in our DFT code (PAW, 480 eV, dipole correction) relaxed up to 6 Å on each side of the interface, and the same atoms of each slab alone, for up to three pairs of endings. The values are those of the pair with the highest work of separation less the cost of its two cuts, which is the potential's less what the bare slabs gain in DFT. Band edges are those of the unstrained bulk crystals in HSE06, plus any spin–orbit shift from r²SCAN in VASP, lined up by the atoms' potentials in each slab's middle, and followed to the interface along any field there.", "check_against_measurements": {"summary": "The valence offsets were compared with published measurements on 103 pairs, whatever face was measured, and the conduction offsets on 40, many of them derived from measured gaps. They were 0.91 and 0.93 eV off (root mean square). Half of the valence offsets were within 0.38 eV, but 19 missed by over 1 eV, and the worst by 3.9 eV. Sorted afterwards, those with a face that is said to be made neutral by a partly filled plane, or with a warning of a field, did no better than predicting no change, and those with a gap of over 6 eV were about 1.2 eV off. The work and the dipole are unchecked. About a fifth of the library was added after this comparison: most of its magnets, ordered alloys and semimetals, every crystal of over 24 atoms, and those with Pr, Nd or a noble gas.", "properties": {"valence offset": {"bar": "missed, with a mean error in a change of 0.92 eV, against a bar of 0.35 and 1.76 for predicting no change", "least_change_taken_as_resolved": "0.95 eV"}, "conduction offset": {"bar": "missed, with a mean error in a change of 0.70 eV, against a bar of 0.35 and 1.42 for predicting no change", "least_change_taken_as_resolved": "0.95 eV"}}}, "warnings": ["Nothing tests how far the two crystals would react in time, or whether this interface could be grown. Other faces, endings or oxygen contents can give very different values."], "caution": "Some of these results are doubtful; see the notes after them.", "substrate": {"formula": "Y3TaO7", "space_group": "C222_1", "lattice_lengths_A": [7.451, 10.467, 7.424], "face": "(010)", "cells_in_the_ending": 1, "outer_planes_before_relaxing": "O, Y₂ at 1.3 Å, O₅ at 2.5 Å (the cut goes through a plane of O₆, and leaves it partly filled, with O)", "on_the_relaxed_bare_face": "each element's outermost atom lies at a depth of 0.0 Å for O, 1.3 Å for Y and 3.5 Å for Ta", "hse06_gap_eV": 5.07, "r2scan_rvv10_gap_without_spin_orbit_coupling_eV": 4.06, "spin_orbit_coupling_included": true, "bare_ionisation_energy_eV": 7.04, "bare_electron_affinity_eV": 1.97}, "film": {"formula": "ZnSiN2", "space_group": "Pna2_1", "lattice_lengths_A": [5.229, 6.244, 5.019], "face": "(010)", "cells_in_the_ending": 1, "outer_planes_before_relaxing": "ZnSiN, N at 0.3 Å, ZnSiN at 1.7 Å, N at 1.9 Å", "on_the_relaxed_bare_face": "each element's outermost atom lies at a depth of 0.0 Å for N, 0.3 Å for Zn and 0.5 Å for Si", "note": "The lattice lengths are the unstrained crystal's, and the bare levels the strained film's.", "hse06_gap_eV": 4.88, "r2scan_rvv10_gap_without_spin_orbit_coupling_eV": 3.86, "spin_orbit_coupling_included": true, "bare_ionisation_energy_eV": 7.36, "bare_electron_affinity_eV": 2.48}, "fit": "2 cells of ZnSiN₂(010) on 1 of Y₃TaO₇(010), with [10-1] along [001], in 55.3 Å² and 184 atoms; the film is strained by +4.8% and +0.6% in the plane and −1.3% along its normal", "values": {"valence_offset_eV": 0.28, "conduction_offset_eV": 0.1, "work_of_separation_J_per_m2": 1.56, "shortest_distance_across_A": 1.64, "interface_dipole_eV": 0.6, "alignment": "between types I and II, as the two conduction edges are nearly level"}, "standard_errors": {}, "definitions": {"valence_offset_eV": "The film's valence edge less the substrate's.", "conduction_offset_eV": "The film's conduction edge less the substrate's.", "work_of_separation_J_per_m2": "The energy to part the interface into two relaxed slabs, with the film still strained.", "shortest_distance_across_A": "The shortest distance between an atom of the substrate and one of the film.", "interface_dipole_eV": "How far joining raises the film's levels against the substrate's, from where a common vacuum level puts them."}, "search": ["the learned potential PET-MAD, with D3's dispersion, relaxed 32 placings of 2 pairs of endings, and has a work of separation of 1.64 J/m² for this one", "Y₃TaO₇ ends, before relaxing and in one cell of its face, in O, Y₂ at 1.3 Å, O₅ at 2.5 Å (the cut goes through a plane of O₆, and leaves it partly filled, with O)", "ZnSiN₂ ends, before relaxing and in one cell of its face, in ZnSiN, N at 0.3 Å, ZnSiN at 1.7 Å, N at 1.9 Å"], "other_endings": ["in the same DFT with ZnSiN₂ ending in another arrangement of the same planes, which ranks 0.05 J/m² behind: valence offset +0.42 eV, conduction offset +0.23 eV, dipole +0.67 eV and work of separation 1.55 J/m², with a bare ionisation energy of 7.28 eV for ZnSiN₂ and Si–O nearest across (its joined cell's furthest atom, of O, moved 1.14 Å)"], "bonding": "shortest distance across 1.64 Å (Si–O, the film's atom first); contacts within 1.17 times their covalent radii and 0.7 Å of both atoms' shortest: Si–O 1.8 per nm² at 1.64 Å, N–Y 3.6 per nm² at 2.37–2.68 Å, Zn–Y 1.8 per nm² at 3.18 Å", "structure": {"cell_A": [[7.424, 0.0, 0.0], [0.0, 7.451, 0.0], [0.0, 0.0, 56.0]], "symbols": "O Y Y O O O O O O Y Y Ta Ta O O O O O O O Y Y Y Y O O O O O O O Y Y Ta Ta O O O O O O O Y Y Y Y O O O O O O O Y Y Ta Ta O O O O O O O Y Y Y Y O O O O O O O Y Y Ta Ta O O O O O O Y Y O N Si Zn N N Zn Si N N Si Zn N N Zn Si N N Si Zn N N Zn Si N N Si Zn N N Zn Si N N Si Zn N N Zn Si N N Si Zn N N Zn Si N N Si Zn N N Zn Si N N Si Zn N N Zn Si N N Si Zn N N Zn Si N N Si Zn N N Zn Si N N Si Zn N N Zn Si N N Si Zn N N Zn Si N", "substrate_atoms": 88, "positions_from_the_learned_potential_A": [[1.86, 7.44, 7.55], [1.82, 5.82, 8.83], [1.9, 1.61, 8.83], [1.86, 3.72, 9.57], [7.25, 5.87, 9.88], [3.88, 1.57, 9.87], [3.83, 5.86, 9.84], [7.31, 1.58, 9.83], [1.86, 7.45, 10.45], [3.6, 3.93, 11.1], [0.11, 3.52, 11.1], [3.77, 0.02, 11.01], [7.37, 7.42, 11.01], [5.57, 7.45, 11.78], [0.18, 1.53, 12.39], [3.53, 5.93, 12.39], [3.42, 1.3, 12.47], [0.3, 6.17, 12.48], [5.57, 3.73, 12.19], [1.85, 3.73, 12.45], [5.52, 1.73, 13.49], [5.62, 5.72, 13.49], [1.8, 1.94, 13.86], [1.91, 5.51, 13.86], [5.57, 0.0, 14.86], [1.86, 0.0, 14.96], [7.12, 2.35, 14.97], [4.02, 5.1, 14.97], [3.9, 2.2, 15.02], [7.24, 5.25, 15.02], [1.86, 3.73, 15.6], [3.71, 0.19, 16.31], [0.0, 7.26, 16.31], [3.71, 3.73, 16.31], [0.0, 3.72, 16.31], [5.57, 3.73, 17.01], [0.19, 5.25, 17.6], [3.52, 2.2, 17.6], [3.4, 5.1, 17.64], [0.31, 2.35, 17.64], [5.57, 0.0, 17.66], [1.86, 0.0, 17.76], [5.51, 5.46, 18.74], [5.62, 1.99, 18.74], [1.8, 5.72, 19.11], [1.91, 1.73, 19.11], [5.57, 3.73, 20.09], [1.86, 3.73, 20.19], [7.12, 6.08, 20.21], [4.02, 1.37, 20.21], [3.9, 5.93, 20.25], [7.24, 1.52, 20.25], [1.86, 0.0, 20.84], [3.71, 3.92, 21.54], [0.0, 3.53, 21.54], [3.71, 0.01, 21.54], [0.0, 7.44, 21.54], [5.57, 0.0, 22.25], [0.19, 1.52, 22.83], [3.52, 5.93, 22.83], [3.4, 1.37, 22.88], [0.31, 6.08, 22.88], [5.57, 3.73, 22.89], [1.86, 3.73, 22.99], [5.52, 1.78, 23.97], [5.63, 5.66, 24.0], [1.8, 2.0, 24.36], [1.91, 5.45, 24.37], [5.6, 0.02, 25.36], [1.87, 0.0, 25.63], [7.11, 2.55, 25.28], [4.02, 5.07, 25.48], [3.9, 2.2, 25.47], [7.26, 5.24, 25.44], [1.87, 3.7, 26.11], [3.84, 0.25, 26.68], [7.34, 7.21, 26.74], [3.67, 3.74, 26.9], [0.03, 3.68, 26.83], [5.58, 3.7, 27.46], [0.12, 5.31, 27.96], [3.67, 2.1, 28.06], [3.51, 5.15, 28.15], [0.13, 2.02, 27.82], [5.56, 7.4, 28.18], [5.53, 5.4, 29.07], [5.67, 1.95, 29.06], [6.37, 3.72, 30.16], [2.62, 0.1, 48.45], [2.08, 1.57, 47.95], [4.96, 2.53, 48.16], [3.02, 2.96, 48.04], [4.41, 5.33, 46.93], [3.76, 7.24, 46.83], [3.11, 4.11, 46.75], [5.3, 1.23, 46.59], [3.45, 3.11, 45.33], [1.28, 5.99, 45.19], [1.88, 1.67, 45.16], [2.6, 7.19, 45.05], [4.87, 1.19, 43.82], [6.8, 0.47, 43.64], [3.67, 7.32, 43.67], [4.5, 5.78, 43.5], [2.64, 0.19, 42.28], [1.82, 1.73, 42.12], [4.94, 2.33, 42.13], [3.02, 3.06, 41.96], [4.46, 5.34, 40.74], [3.72, 7.27, 40.58], [3.13, 4.14, 40.59], [5.31, 1.24, 40.43], [3.45, 3.1, 39.2], [1.28, 6.0, 39.04], [1.87, 1.69, 39.04], [2.6, 7.2, 38.88], [4.87, 1.19, 37.66], [6.8, 0.46, 37.49], [3.67, 7.32, 37.51], [4.5, 5.78, 37.34], [2.64, 0.19, 36.12], [1.81, 1.73, 35.95], [4.95, 2.33, 35.97], [3.02, 3.05, 35.79], [4.45, 5.34, 34.58], [3.73, 7.28, 34.47], [3.14, 4.14, 34.43], [5.3, 1.24, 34.25], [3.45, 3.12, 33.01], [1.25, 5.95, 32.86], [1.89, 1.73, 32.79], [2.56, 7.21, 32.69], [4.91, 1.17, 31.48], [6.98, 0.66, 31.63], [3.93, 7.24, 31.68], [4.47, 5.76, 31.15], [6.33, 3.82, 48.45], [5.79, 5.3, 47.95], [1.25, 6.26, 48.16], [6.73, 6.69, 48.04], [0.7, 1.61, 46.93], [0.05, 3.51, 46.83], [6.82, 0.39, 46.75], [1.59, 4.95, 46.59], [7.16, 6.84, 45.33], [4.99, 2.27, 45.19], [5.59, 5.4, 45.16], [6.31, 3.47, 45.05], [1.16, 4.92, 43.82], [3.09, 4.19, 43.64], [7.38, 3.6, 43.67], [0.78, 2.05, 43.5], [6.35, 3.92, 42.28], [5.53, 5.46, 42.12], [1.23, 6.05, 42.13], [6.73, 6.78, 41.96], [0.74, 1.61, 40.74], [0.01, 3.55, 40.58], [6.85, 0.41, 40.59], [1.59, 4.97, 40.43], [7.16, 6.83, 39.2], [4.99, 2.27, 39.04], [5.58, 5.41, 39.04], [6.31, 3.48, 38.88], [1.16, 4.92, 37.66], [3.09, 4.19, 37.49], [7.39, 3.6, 37.51], [0.78, 2.05, 37.34], [6.35, 3.91, 36.12], [5.53, 5.45, 35.96], [1.23, 6.05, 35.98], [6.72, 6.78, 35.81], [0.74, 1.6, 34.58], [0.02, 3.53, 34.43], [6.85, 0.41, 34.45], [1.6, 4.98, 34.29], [7.15, 6.79, 33.07], [4.99, 2.31, 32.87], [5.61, 5.36, 32.85], [6.3, 3.49, 32.77], [1.13, 4.85, 31.55], [3.02, 4.43, 31.44], [0.01, 3.52, 31.4], [0.76, 2.01, 31.22]], "relaxed_positions_A": [[1.86, 7.44, 7.55], [1.82, 5.82, 8.83], [1.9, 1.61, 8.83], [1.86, 3.72, 9.57], [7.25, 5.87, 9.88], [3.88, 1.57, 9.87], [3.83, 5.86, 9.84], [7.31, 1.58, 9.83], [1.86, 7.45, 10.45], [3.6, 3.93, 11.1], [0.11, 3.52, 11.1], [3.77, 0.02, 11.01], [7.37, 7.42, 11.01], [5.57, 7.45, 11.78], [0.18, 1.53, 12.39], [3.53, 5.93, 12.39], [3.42, 1.3, 12.47], [0.3, 6.17, 12.48], [5.57, 3.73, 12.19], [1.85, 3.73, 12.45], [5.52, 1.73, 13.49], [5.62, 5.72, 13.49], [1.8, 1.94, 13.86], [1.91, 5.51, 13.86], [5.57, 0.0, 14.86], [1.86, 0.0, 14.96], [7.12, 2.35, 14.97], [4.02, 5.1, 14.97], [3.9, 2.2, 15.02], [7.24, 5.25, 15.02], [1.86, 3.73, 15.6], [3.71, 0.19, 16.31], [0.0, 7.26, 16.31], [3.71, 3.73, 16.31], [0.0, 3.72, 16.31], [5.57, 3.73, 17.01], [0.19, 5.25, 17.6], [3.52, 2.2, 17.6], [3.4, 5.1, 17.64], [0.31, 2.35, 17.64], [5.57, 0.0, 17.66], [1.86, 0.0, 17.76], [5.51, 5.46, 18.74], [5.62, 1.99, 18.74], [1.8, 5.72, 19.11], [1.91, 1.73, 19.11], [5.57, 3.73, 20.09], [1.86, 3.73, 20.19], [7.12, 6.08, 20.21], [4.02, 1.37, 20.21], [3.9, 5.93, 20.25], [7.24, 1.52, 20.25], [1.86, 0.0, 20.84], [3.71, 3.92, 21.54], [0.0, 3.53, 21.54], [3.71, 0.01, 21.54], [0.0, 7.44, 21.54], [5.57, 0.0, 22.25], [0.19, 1.52, 22.83], [3.52, 5.93, 22.83], [3.4, 1.37, 22.88], [0.31, 6.08, 22.88], [5.57, 3.73, 22.89], [1.86, 3.73, 22.99], [5.52, 1.78, 23.94], [5.63, 5.67, 23.99], [1.79, 2.01, 24.36], [1.91, 5.44, 24.37], [5.62, 0.02, 25.34], [1.87, 0.0, 25.61], [7.11, 2.56, 25.26], [4.02, 5.1, 25.5], [3.9, 2.2, 25.46], [7.26, 5.24, 25.44], [1.87, 3.7, 26.11], [3.86, 0.24, 26.64], [7.35, 7.21, 26.73], [3.67, 3.72, 26.89], [0.03, 3.69, 26.81], [5.58, 3.7, 27.45], [0.13, 5.31, 27.96], [3.67, 2.07, 28.04], [3.49, 5.08, 28.19], [0.12, 2.02, 27.81], [5.56, 7.38, 28.17], [5.52, 5.4, 29.06], [5.66, 1.94, 29.03], [6.35, 3.7, 30.15], [2.61, 0.09, 48.45], [2.07, 1.56, 47.95], [4.95, 2.52, 48.16], [3.01, 2.95, 48.04], [4.41, 5.32, 46.93], [3.76, 7.23, 46.83], [3.1, 4.11, 46.75], [5.29, 1.22, 46.59], [3.44, 3.1, 45.33], [1.27, 5.98, 45.19], [1.87, 1.67, 45.16], [2.59, 7.18, 45.05], [4.86, 1.18, 43.82], [6.79, 0.46, 43.64], [3.66, 7.31, 43.67], [4.49, 5.77, 43.5], [2.63, 0.18, 42.28], [1.81, 1.73, 42.12], [4.94, 2.32, 42.13], [3.01, 3.05, 41.96], [4.45, 5.33, 40.74], [3.72, 7.26, 40.58], [3.13, 4.13, 40.59], [5.3, 1.23, 40.43], [3.44, 3.1, 39.2], [1.27, 5.99, 39.04], [1.86, 1.68, 39.05], [2.59, 7.19, 38.88], [4.86, 1.19, 37.66], [6.79, 0.46, 37.49], [3.67, 7.31, 37.51], [4.49, 5.77, 37.34], [2.63, 0.18, 36.12], [1.8, 1.73, 35.95], [4.94, 2.33, 35.96], [3.01, 3.04, 35.79], [4.44, 5.33, 34.58], [3.72, 7.27, 34.46], [3.13, 4.13, 34.42], [5.29, 1.23, 34.25], [3.44, 3.11, 33.0], [1.24, 5.94, 32.85], [1.88, 1.73, 32.79], [2.55, 7.2, 32.69], [4.9, 1.16, 31.48], [6.97, 0.64, 31.61], [3.91, 7.23, 31.67], [4.47, 5.76, 31.15], [6.32, 3.82, 48.45], [5.78, 5.29, 47.95], [1.24, 6.25, 48.16], [6.72, 6.68, 48.04], [0.69, 1.6, 46.93], [0.04, 3.51, 46.83], [6.81, 0.38, 46.75], [1.58, 4.94, 46.59], [7.16, 6.83, 45.33], [4.99, 2.26, 45.19], [5.58, 5.39, 45.16], [6.3, 3.46, 45.05], [1.15, 4.91, 43.82], [3.08, 4.18, 43.64], [7.37, 3.59, 43.67], [0.78, 2.04, 43.5], [6.35, 3.91, 42.28], [5.52, 5.45, 42.12], [1.22, 6.04, 42.13], [6.72, 6.77, 41.96], [0.74, 1.6, 40.74], [0.0, 3.54, 40.58], [6.84, 0.4, 40.59], [1.59, 4.96, 40.43], [7.15, 6.82, 39.2], [4.98, 2.26, 39.04], [5.57, 5.4, 39.05], [6.3, 3.47, 38.88], [1.15, 4.91, 37.66], [3.08, 4.18, 37.49], [7.38, 3.59, 37.51], [0.78, 2.04, 37.34], [6.35, 3.91, 36.12], [5.52, 5.45, 35.95], [1.23, 6.05, 35.97], [6.71, 6.77, 35.81], [0.73, 1.59, 34.58], [0.02, 3.53, 34.42], [6.84, 0.4, 34.45], [1.6, 4.97, 34.29], [7.14, 6.78, 33.07], [4.99, 2.3, 32.86], [5.61, 5.35, 32.85], [6.29, 3.48, 32.77], [1.12, 4.85, 31.54], [3.02, 4.41, 31.41], [0.01, 3.51, 31.38], [0.76, 2.0, 31.22]], "largest_force_eV_per_A": 0.066}, "notes_on_the_results": {"warnings": ["Y₃TaO₇'s bare levels, and so the dipole, are those of its partly filled plane, and may be far from a real surface's. So may the line-up, where the crystals hardly bond."]}, "run_times": ["structure search with the learned potential PET-MAD and D3 (184 atoms): 458 s on 16 vCPUs (AMD EPYC).", "r²SCAN+rVV10 potentials and edges of a bulk crystal in our DFT code, 2 runs (16 to 22 atoms): 5 to 15 s each on 16 vCPUs (AMD EPYC).", "HSE06 band edges of a bulk crystal in our DFT code (22 atoms): 13 s on 60 vCPUs (AMD EPYC).", "HSE06 band edges of a bulk crystal in our DFT code (16 atoms): 12 s on 16 vCPUs (Intel Xeon).", "r²SCAN+rVV10 relaxation of a slab in our DFT code, 5 runs (88 to 184 atoms): 50 to 491 s each on 16 vCPUs (AMD EPYC, Intel Xeon).", "r²SCAN+rVV10 single point of a slab in our DFT code, 5 runs (88 to 184 atoms): 80 to 386 s each on 16 vCPUs (AMD EPYC, Intel Xeon)."]}